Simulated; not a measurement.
{"formula": "Cs2KThAt6", "space_group": "P4/mmm", "property": "band gap", "method": {"name": "HSE06, without phonons or spin–orbit coupling", "program": "dft", "known_error": "In our tests HSE06 and r²SCAN disagreed on which magnets are half-metals, as on Co₂MnSi and Co₂FeSi, and we have no test of one spin's gap against measurement."}, "notes": ["HSE06 exaggerates a metal's splitting of the spins, and can make a half-metal of one that really has no such gap, or no moments.", "The calculation keeps the crystal's symmetry, so it could miss a gap that needs orbitals or charges to order, or atoms to pair.", "The remaining notes are on the crystal's structure and ground state.", "Nearly all the compounds of At from which the hull is built are copies of like elements' compounds, so a missing competing phase is likelier than usual.", "Spin–orbit coupling, left out unless a result names it, is strong in At. In our r²SCAN tests it raised four astatides' formation energies by 0.2 eV per At atom, lowered KAtF₄'s by as much, and narrowed the astatides' gaps by up to 0.9 eV.", "r²SCAN+rVV10 can give a metal moments that are too large, or that the real one lacks, and can choose the wrong order."], "caution": "The crystal's structure or ground state is in some doubt; see the notes after the results.", "values": {"band_gap_eV": 0.0, "gap_of_one_spin_eV": 3.7, "sizes_of_the_largest_moments_within_atomic_spheres_μB": {"Th": 0.44}}, "structure": {"cell": {"a": 9.21, "c": 13.007}, "sites": [["Cs", "4i", 0, 0.5, 0.2321], ["K", "1a", 0, 0, 0], ["K", "1d", 0.5, 0.5, 0.5], ["Th", "1b", 0, 0, 0.5], ["Th", "1c", 0.5, 0.5, 0], ["At", "2g", 0, 0, 0.2556], ["At", "2h", 0.5, 0.5, 0.2437], ["At", "4j", 0.2549, 0.2549, 0], ["At", "4k", 0.2435, 0.2435, 0.5]], "relaxed_in": "r²SCAN+rVV10", "starting_structure": "a guess, made by putting other elements into another crystal's structure, with its cell estimated from like compounds, by learned potentials and a fit to DFT's volumes"}, "ground_state": {"method": "r²SCAN+rVV10", "program": "dft", "energy_above_hull_meV_per_atom": 170, "band_gap_eV": 0.0, "band_gap_with_spin_orbit_eV": 0.0, "magnetic_order": "ferromagnetic", "kind_of_order_is_decided_in_this_method": false}, "notes_on_the_results": {"notes": ["It is a half-metal in HSE06: the minority spin has a gap of 3.70 eV, with the Fermi level about 3.6 eV above the gap's lower edge.", "In r²SCAN+rVV10 it is a half-metal too.", "The remaining notes are on the crystal's structure and ground state.", "The crystal's relaxation began in space group Fm-3m with 10 atoms in the primitive cell, and didn't keep that symmetry.", "The magnetic order is undecided, since no other order was obtained on this structure.", "Spin–orbit coupling takes the ground state's density of states at the Fermi level from 0.55 to 0.42 per eV per atom."]}, "run_times": {"this_property": ["HSE06 single point with band energies (20 atoms, 8 k-points, bands at 5 k-points, spin-polarised): 2.6 min on 32 vCPUs (Intel Xeon)."]}}